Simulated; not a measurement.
{"formula": "Cs3Ca2At2Br5", "space_group": "I4/mmm", "property": "orbital make-up of the electronic states", "method": {"name": "r²SCAN+rVV10, with Löwdin's projections of the states", "program": "our DFT code", "known_error": "In our tests on 61 crystals, our DFT code and VASP agreed within 0.05 eV on a centre and 1 point on a share nine times in ten, but another choice of orbitals often changes a share by 10 to 60% of itself, and typically moves a centre by 0.1 eV, or by 0.3 for an early metal's d and 0.7 for a metal's p."}, "notes": ["Our DFT code projects the states on free atoms' orbitals, made orthogonal by Löwdin's method, and our own script averages over energy, so counts and shares are approximate.", "A shell's centre is the mean energy of the middle 80% of its filled states, over all its element's atoms, and its marks are the means around their 10% and 90% points. Its count includes its share of the bonds, so a formally empty shell has one too.", "Energies are from the valence-band top, and states are counted down to −17 eV. A shell may have gaps between its marks, so its centre is a mean and needn't be a level. Weight in a distant band can pull a mark far out, and the centre too.", "The shares of the highest filled and the lowest empty state are means over any states that are degenerate with them. Those within 0.3 eV can differ, since a flatter band nearby can outweigh that state.", "The empty d shell of Ca is projected on for the shares, and not for the counts.", "The empty d shell of Cs isn't projected on, so the other atoms' shares take in part of that weight.", "The d shell of Ca is wide enough to take in part of the neighbours' states, so its weight in the filled states can be too high.", "These states are calculated without spin–orbit coupling, which would split At 6p, Br 4p and Cs 5p.", "The remaining notes are on the crystal's structure and ground state.", "Nearly all the compounds of At from which the hull is built are copies of like elements' compounds, so a missing competing phase is likelier than usual.", "Spin–orbit coupling, left out unless a result names it, is strong in At. In our r²SCAN tests it raised four astatides' formation energies by 0.2 eV per At atom, lowered KAtF₄'s by as much, and narrowed the astatides' gaps by up to 0.9 eV.", "The gap in r²SCAN+rVV10 is typically 20 to 30% too narrow, by our tests.", "With spin–orbit coupling a gap in r²SCAN+rVV10 is usually too narrow, so it needn't be nearer the real one than the gap without."], "caution": "Some of these results are doubtful; see the notes after them.", "values": {"filled_shells": {"Cs 5p": {"electrons_per_atom": 6.0, "centre_eV": -7.19, "lower_mark_eV": -7.3, "upper_mark_eV": -7.1}, "At 6p": {"electrons_per_atom": 5.7, "centre_eV": -0.41, "lower_mark_eV": -1.1, "upper_mark_eV": -0.1}, "Br 4p": {"electrons_per_atom": 5.8, "centre_eV": -1.91, "lower_mark_eV": -2.8, "upper_mark_eV": -1.1}}, "shares_within_0.3_eV_of_the_valence_band_top_percent": {"At 6p": 90, "Br 4p": 6, "Ca 3d": 1, "the rest": 2}, "shares_within_0.3_eV_of_the_conduction_band_bottom_percent": {"Ca 3d": 46, "Br 4p": 1, "the rest": 52}, "shares_of_the_highest_filled_state_percent": {"At 6p": 95, "Br 4p": 2, "Ca 3d": 2, "the rest": 1}, "shares_of_the_lowest_empty_state_percent": {"Ca 3d": 1, "the rest": 99}}, "structure": {"cell": {"a": 5.669, "c": 30.47}, "sites": [["Cs", "2a", 0, 0, 0], ["Cs", "4e", 0, 0, 0.1741], ["Ca", "4e", 0, 0, 0.4064], ["At", "4e", 0, 0, 0.3018], ["Br", "2b", 0, 0, 0.5], ["Br", "8g", 0, 0.5, 0.0901]], "relaxed_in": "r²SCAN+rVV10", "starting_structure": "a guess, made by putting other elements into another crystal's structure, with its cell estimated from like compounds, by learned potentials and a fit to DFT's volumes"}, "ground_state": {"method": "r²SCAN+rVV10", "program": "our DFT code", "energy_above_hull_meV_per_atom": 0, "magnetic_order": "none"}, "notes_on_the_results": {"notes": ["The highest energy at which Cs 5p holds most of the states is −7.10 eV, and the next band begins 3.45 eV above that.", "The rest of the states lies in shells that aren't named, such as most elements' outer s, or in no orbital, as between the atoms. At the conduction-band bottom it is so large that the named shells are a poor description. Most metals' empty p shells aren't projected on, so their neighbours' counts and shares take in part of that weight."]}, "run_times": {"this_property": ["Our DFT code, r²SCAN+rVV10 single point with density of states, 2 runs (12 atoms, 5×5×5 k-mesh, 10×10×10 k-mesh for the density of states): 20 to 54 s each on 16 vCPUs.", "Of these, the runs added for the analysis of the shells (methods run: r²SCAN+rVV10) used 14 vCPU-minutes.", "Of these, the runs added for the analysis of the band edges (methods run: r²SCAN+rVV10) used 5.3 vCPU-minutes.", "A calculation may also rest on runs that weren't added for it."]}}